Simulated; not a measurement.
{"title": "Ordered monolayers of R–COOH (R = dodecyl) on bare monoclinic HfO₂(-111)", "method": "Plane-wave PAW DFT in VASP 6.6.1, at 0 K with no vibrations. rev-vdW-DF2 relaxed the structures, and r²SCAN+rVV10, optB88-vdW and BEEF-vdW are single points on those. The three vdW-DFs use VASP's recommended PAW datasets at 500 eV, and r²SCAN+rVV10 harder ones at 600 eV. The single points have real-space projectors, a dipole correction and on a metal a finer mesh of k-points than the relaxations. Smearing is Gaussian, of 0.15 eV on a metal and otherwise 0.03, and energies are extrapolated to none. At each density, rigid molecules with extended chains were packed from random starts, the learned potential PET-MAD-S with D3 relaxed and varied the best of those, and DFT relaxed the lowest few. The free molecule is the lowest of up to four conformers, with its chain extended. A second search on the potential began from the lowest arrangements of the heads and their protons that it had found with ethyl tails.", "known_errors": "This kind of calculation missed our marks against measured monolayers, each of which was compared at its measured density, or else at the one with the lowest energy per molecule. For 33 layers the change of work function was off by 0.5 to 0.6 eV (69 to 87%, by the functional), mostly too negative, which is about as poor as guessing one value. Only 8 of those were measured from a clean face, and there rev-vdW-DF2 was off by 0.4 eV (56%). The tilts of 22 were off by 23° (109%), mostly too large. The thicknesses of 13 were off by 18%, and the densities of 18 by 19%, both mostly too small. The energies are unchecked. A second, harder search of 55 random layers found a packing over 0.1 eV lower for 3 of them, by up to 0.3 eV (16%). It moved their changes of work function, which depend strongly on the packing, by about 0.14 eV (12%) on average, and by up to 1.6 eV. Finer k-points moved 16 layers' energies by at most 0.02 eV (0.3% on average). The layer is a perfect crystal with at most three molecules in its cell, on a flat face. So small a cell can space the heads unevenly, which overstates a layer's crowding. A real layer has disordered chains, domains and pinholes, and may rebuild the face, as thiolates do on Cu, Ag and Au by binding adatoms. The search started from the stated form of the head, with acidic protons free to move, so another form may be lower. No barrier to forming the layer, or to its falling apart, was calculated. The energies leave out the entropy that a gas loses on binding, and any solvent, so they don't by themselves say which density forms. ", "face": {"name": "bare monoclinic HfO₂(-111)", "made": "The slab was cut from the bulk crystal, with 3 trilayers, of which the lowest is held. Its back is bare and relaxed. It keeps the lattice constants of r²SCAN+rVV10, and was relaxed again in each layer's own cell."}, "molecule": {"formula": "C₁₃H₂₆O₂", "smiles": "OC(=O)CCCCCCCCCCCC", "R": "dodecyl"}, "equation": "R–COOH → RCOO* + H*", "notation": "* marks what is on the face, and a negative energy is downhill from the clean face and the gas. The H* is on one of the face's anions. A tilt is from the face's normal, and the thickness runs from the clean face's highest atom to each molecule's highest, both other than H, and is averaged over the cell's molecules. The change of work function is that of the vacuum level over the face, against that under the slab. It leaves out band bending.", "layers": [{"molecules_per_nm²": 4.58, "area_per_molecule_Å²": 21.8, "molecules_in_the_cell": 2, "k_points": "3×3", "energy_of_the_equation_per_molecule_eV": {"rev-vdW-DF2": -2.96, "r²SCAN+rVV10": -3.22, "optB88-vdW": -3.49, "BEEF-vdW": -2.21}, "energy_per_area_in_rev-vdW-DF2_eV_per_nm²": -13.6, "change_of_work_function_eV": {"rev-vdW-DF2": -1.53, "r²SCAN+rVV10": -1.52, "optB88-vdW": -1.52, "BEEF-vdW": -1.41}, "tilt_of_each_tail_degrees": [42, 42], "thickness_Å": 13.3, "gauche_bonds_within_the_cell's_tails": 0, "each_molecule's_bonds_to_the_face_Å": ["O–Hf 2.14, O–Hf 2.19", "O–Hf 2.22"], "packings_relaxed_with_the_potential": 476, "DFT's_other_packings_above_it_eV_per_molecule": [0.13, 0.21]}, {"molecules_per_nm²": 2.29, "area_per_molecule_Å²": 43.7, "molecules_in_the_cell": 1, "k_points": "3×3", "energy_of_the_equation_per_molecule_eV": {"rev-vdW-DF2": -3.39, "r²SCAN+rVV10": -3.71, "optB88-vdW": -3.87, "BEEF-vdW": -2.85}, "energy_per_area_in_rev-vdW-DF2_eV_per_nm²": -7.8, "change_of_work_function_eV": {"rev-vdW-DF2": -1.47, "r²SCAN+rVV10": -1.47, "optB88-vdW": -1.47, "BEEF-vdW": -1.4}, "tilt_of_each_tail_degrees": [67], "thickness_Å": 7.8, "gauche_bonds_within_the_cell's_tails": 0, "each_molecule's_bonds_to_the_face_Å": ["O–Hf 2.17, O–Hf 2.23"], "packings_relaxed_with_the_potential": 240, "DFT's_other_packings_above_it_eV_per_molecule": [0.08, 0.13]}], "between_the_densities": {"molecules_per_nm²_with_the_lowest_energy_per_molecule": {"rev-vdW-DF2": 2.29, "r²SCAN+rVV10": 2.29, "optB88-vdW": 2.29, "BEEF-vdW": 2.29}, "one_density_is_within_0.05_eV_of_the_lowest_in_every_method": true, "energy_of_each_added_molecule_eV": {"from 2.29 to 4.58 per nm²": {"rev-vdW-DF2": -2.5, "r²SCAN+rVV10": -2.7, "optB88-vdW": -3.1, "BEEF-vdW": -1.6}}, "note": "An added molecule's energy is a small difference between two layers, which magnifies their errors several times."}, "structure_of_one_layer": {"molecules_per_nm²": 4.58, "cell_Å": [[6.265, 3.678, 0.0], [-5.605, 3.678, 0.0], [0.0, 0.0, 48.0]], "atoms_Å": ["O -3.95 3.17 1.00 held", "O 4.99 4.09 1.45 held", "O -1.22 4.18 1.55 held", "Hf -2.43 2.31 1.90 held", "O 2.56 4.31 1.95 held", "Hf 3.79 2.56 2.16 held", "Hf 0.65 3.77 2.45 held", "O 1.77 1.99 2.14 held", "Hf -5.03 3.99 2.42 held", "O 0.22 5.78 2.94 held", "O -0.57 2.21 3.15 held", "O -3.36 3.06 3.49 held", "O 3.74 2.91 4.13", "O 1.03 3.85 4.50", "O 0.23 0.27 4.74", "Hf -0.12 5.71 5.05", "O -1.39 4.10 5.20", "Hf -0.28 2.26 5.29", "Hf -3.33 3.50 5.48", "O -2.21 1.68 5.57", "Hf 2.79 3.78 5.75", "O 1.78 1.83 6.01", "O 1.64 5.60 6.27", "O 4.46 2.85 6.63", "O -0.24 2.70 7.33", "O -2.98 3.62 7.66", "O 2.42 3.67 7.86", "Hf 1.46 1.72 8.12", "O -5.42 3.81 8.26", "Hf 1.97 5.67 8.42", "Hf 4.51 3.29 8.65", "O 0.02 5.08 8.69", "Hf -1.25 3.47 8.96", "O -2.28 1.59 9.07", "O -2.43 5.36 9.43", "O 0.49 2.51 9.78", "O 1.10 -1.19 10.49", "C 0.06 -0.88 11.19", "O -1.04 -0.45 10.71", "C 0.18 -1.07 12.68", "C 0.96 -2.34 13.03", "C 1.05 -2.57 14.53", "C 1.84 -3.82 14.90", "C 1.93 -4.04 16.41", "C 2.72 -5.29 16.81", "C 2.81 -5.49 18.32", "C 3.59 -6.74 18.73", "C 3.68 -6.93 20.24", "C 4.45 -8.17 20.66", "C 4.54 -8.36 22.17", "C 5.31 -9.62 22.57", "H 0.69 -0.18 13.08", "H -0.84 -1.08 13.10", "H 0.48 -3.21 12.54", "H 1.97 -2.28 12.59", "H 0.03 -2.64 14.96", "H 1.51 -1.69 15.02", "H 2.86 -3.75 14.48", "H 1.39 -4.70 14.41", "H 2.39 -3.16 16.89", "H 0.91 -4.11 16.83", "H 3.74 -5.23 16.38", "H 2.25 -6.18 16.35", "H 1.79 -5.54 18.74", "H 3.28 -4.59 18.78", "H 3.12 -7.63 18.27", "H 4.61 -6.69 18.30", "H 2.66 -6.97 20.66", "H 4.15 -6.03 20.70", "H 3.98 -9.07 20.20", "H 5.48 -8.13 20.23", "H 5.02 -7.47 22.62", "H 3.52 -8.40 22.59", "H 5.37 -9.74 23.66", "H 6.35 -9.59 22.18", "H 4.84 -10.52 22.15", "O -1.42 3.46 11.18", "C -2.08 4.08 12.09", "O -2.87 5.05 11.85", "C -1.88 3.68 13.54", "C -1.07 2.42 13.85", "C -0.98 2.19 15.36", "C -0.19 0.95 15.78", "C -0.11 0.76 17.30", "C 0.67 -0.48 17.74", "C 0.75 -0.66 19.26", "C 1.53 -1.91 19.69", "C 1.61 -2.09 21.21", "C 2.39 -3.34 21.63", "C 2.48 -3.52 23.15", "C 3.25 -4.78 23.56", "H -1.43 4.56 14.04", "H -2.89 3.60 13.99", "H -1.53 1.55 13.35", "H -0.05 2.51 13.42", "H -2.00 2.12 15.78", "H -0.53 3.08 15.84", "H 0.84 1.01 15.37", "H -0.64 0.05 15.33", "H 0.35 1.66 17.76", "H -1.13 0.72 17.72", "H 1.69 -0.44 17.32", "H 0.20 -1.38 17.29", "H -0.27 -0.70 19.68", "H 1.22 0.24 19.71", "H 1.06 -2.80 19.24", "H 2.55 -1.86 19.27", "H 0.59 -2.13 21.62", "H 2.08 -1.20 21.66", "H 1.91 -4.24 21.18", "H 3.41 -3.30 21.21", "H 2.95 -2.63 23.59", "H 1.45 -3.56 23.57", "H 3.29 -4.88 24.66", "H 4.28 -4.76 23.19", "H 2.77 -5.69 23.17", "H -2.66 5.34 10.49", "H 0.48 2.28 10.73"]}, "run_times": ["rev-vdW-DF2 relaxation of a molecule in VASP, with the learned potential PET-MAD-S choosing the steps, 2 runs (41 atoms): 335 to 336 s each on 32 vCPUs (AMD EPYC).", "single points of a molecule in VASP, in rev-vdW-DF2, optB88-vdW, BEEF-vdW (41 atoms): 373 s on 32 vCPUs (AMD EPYC).", "single points of a molecule in VASP, in r²SCAN+rVV10 (41 atoms): 443 s on 32 vCPUs (AMD EPYC).", "search over packings with the learned potential PET-MAD-S and D3, 6 runs (58 to 118 atoms): 567 to 1,518 s each on 32 vCPUs (AMD EPYC).", "rev-vdW-DF2 relaxation in VASP, with the learned potential PET-MAD-S choosing the steps, 7 runs (77 to 118 atoms): 472 to 15,881 s each on 32 vCPUs (AMD EPYC, Intel Xeon).", "rev-vdW-DF2 relaxation in VASP, with the learned potential PET-MAD-S choosing the steps, 3 runs (36 atoms): 838 to 1,447 s each on 16 vCPUs (AMD EPYC, Intel Xeon).", "single points in VASP, in rev-vdW-DF2, optB88-vdW, BEEF-vdW, 2 runs (77 to 118 atoms): 633 to 985 s each on 32 vCPUs (AMD EPYC).", "single points in VASP, in r²SCAN+rVV10, 3 runs (36 to 118 atoms): 629 to 1,420 s each on 32 vCPUs (AMD EPYC).", "single points in VASP, in rev-vdW-DF2, with spin, 2 runs (77 to 118 atoms): 698 to 766 s each on 32 vCPUs (AMD EPYC).", "single points in VASP, in rev-vdW-DF2, optB88-vdW, BEEF-vdW (36 atoms): 883 s on 16 vCPUs (Intel Xeon).", "search over packings with the learned potential PET-MAD-S and D3, 6 runs (47 to 77 atoms): 266 to 590 s each on 16 vCPUs (AMD EPYC)."]}